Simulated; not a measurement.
{"material": "Pm-3m CuAu₃(111) on Pnna BiNbO₄(010)", "family": "metals on semiconductors and insulators", "design": {"substrate": "BiNbO4", "film": "CuAu3", "fit": 1}, "method": "One abrupt interface between two stoichiometric slabs in vacuum, at 0 K, with the film strained to the substrate. Indices are on the axes of each space group's standard setting. Each crystal was relaxed beforehand in r²SCAN+rVV10 in VASP. The learned potential PET-MAD ranked its faces and endings, and with D3 chose the arrangement, and but for magnetic metals and some other magnets set the film's thinning and inner displacements and each slab's far face, which DFT holds as they are. r²SCAN+rVV10 in our DFT code (PAW, 480 eV, dipole correction) relaxed up to 6 Å on each side of the interface, and the same atoms of each slab alone, for up to three pairs of endings. The values are those of the pair with the highest work of separation less the cost of its two cuts, which is the potential's less what the bare slabs gain in DFT. Band edges are those of the unstrained bulk crystals in HSE06, plus any spin–orbit shift from r²SCAN in VASP, lined up by the atoms' potentials in each slab's middle, and followed to the interface along any field there.", "check_against_measurements": {"summary": "The barriers were compared with published measurements on 249 pairs, whatever face was measured and with a pair's two barriers related by its measured gap, and were 0.45 eV off for electrons and 0.53 for holes (root mean square), with the largest misses on wide gaps. Their differences between two substrates under one metal beat predicting none, though for electrons only narrowly without the gaps of over 5 eV, but those between two metals on one substrate didn't: they were 0.44 eV off against 0.38, though 70% of those measured at 0.2 eV or more had the right sign. The works were compared with those of 62 pairs, mostly from liquid drops on ceramics or glass and then raised by 28% (the median by which the solid metals' calculated surface energies exceed their liquids' measured surface tensions), and were 0.76 J/m² too high on average, most of all on nitrides, SiC and diamond, and their differences were worse than predicting none (1.04 against 0.54 J/m²). The dipole is unchecked. Where two metals' barriers were calculated to differ by 0.65 eV or more, the measured difference was typically a third of that, so a ranking of metals is the calculation's, and may not hold in real contacts. The 25 electron barriers that were calculated at 0.6 eV or less, with 1.5 eV or more for holes, were 0.5 eV too low on average. About a fifth of the library was added after this comparison: most of its magnets, ordered alloys and semimetals, every crystal of over 24 atoms, and those with Pr, Nd or a noble gas. Eleven electron barriers with those metals, seven of them Cr's, were then 0.77 eV off, or 0.43 without Cr on BN, which was 2.2 eV too low. Three more were stopped unfinished.", "properties": {"electron barrier": {"bar": "missed, with an error in a change of substrate of 0.63 eV, against a bar of 0.40 and 1.31 for predicting no change", "least_change_taken_as_resolved": "0.65 eV"}, "hole barrier": {"bar": "missed, with an error in a change of substrate of 0.80 eV, against a bar of 0.40 and 1.71 for predicting no change", "least_change_taken_as_resolved": "0.8 eV"}}, "failed": {"a barrier's change between two metals on one substrate": "an error of 0.44 eV, against a bar of 0.40 and 0.38 for predicting no change", "work of separation": "an error in a change of 1.04 J/m², against a bar of 0.45 and 0.54 for predicting no change"}}, "warnings": ["Nothing tests how far the two crystals would react in time, or whether this interface could be grown. Other faces, endings or oxygen contents can give very different values."], "caution": "Some of these results are doubtful; see the notes after them.", "substrate": {"formula": "BiNbO4", "space_group": "Pnna", "lattice_lengths_A": [5.681, 11.672, 4.98], "face": "(010)", "cells_in_the_ending": 1, "outer_planes_before_relaxing": "Bi, O₂ at 1.2 Å, O₂ at 2.2 Å, Nb₂ at 2.9 Å (the cut goes through a plane of Bi₂, and leaves it partly filled, with Bi)", "on_the_relaxed_bare_face": "each element's outermost atom lies at a depth of 0.0 Å for Bi, 0.5 Å for O and 2.1 Å for Nb", "hse06_gap_eV": 4.14, "r2scan_rvv10_gap_without_spin_orbit_coupling_eV": 3.42, "spin_orbit_coupling_included": true, "bare_ionisation_energy_eV": 5.98, "bare_electron_affinity_eV": 1.84}, "film": {"formula": "CuAu3", "space_group": "Pm-3m", "lattice_lengths_A": [3.999, 3.999, 3.999], "face": "(111)", "cells_in_the_ending": 1, "outer_planes_before_relaxing": "CuAu₃, CuAu₃ at 2.3 Å", "on_the_relaxed_bare_face": "each element's outermost atom lies at a depth of 0.0 Å for Au and 0.2 Å for Cu", "note": "The lattice lengths are the unstrained crystal's, and the bare levels the strained film's.", "bare_work_function_eV": 5.1}, "fit": "2 cells of CuAu₃(111) on 2 of BiNbO₄(010), with [10-1] along [100], in 56.6 Å² and 136 atoms; the film is strained by +1.7% and +0.4% in the plane and −0.9% along its normal", "values": {"electron_barrier_eV": 2.24, "hole_barrier_eV": 1.9, "work_of_separation_J_per_m2": 0.47, "shortest_distance_across_A": 3.05, "interface_dipole_eV": 1.02}, "standard_errors": {}, "definitions": {"electron_barrier_eV": "The substrate's conduction edge less the Fermi level.", "hole_barrier_eV": "The Fermi level less the substrate's valence edge.", "work_of_separation_J_per_m2": "The energy to part the interface into two relaxed slabs, with the film still strained.", "shortest_distance_across_A": "The shortest distance between an atom of the substrate and one of the film.", "interface_dipole_eV": "How far joining raises the film's levels against the substrate's, from where a common vacuum level puts them."}, "search": ["the learned potential PET-MAD, with D3's dispersion, relaxed 32 placings, and has a work of separation of 0.57 J/m² for this one", "BiNbO₄ ends, before relaxing and in one cell of its face, in Bi, O₂ at 1.2 Å, O₂ at 2.2 Å, Nb₂ at 2.9 Å (the cut goes through a plane of Bi₂, and leaves it partly filled, with Bi)", "CuAu₃ ends, before relaxing and in one cell of its face, in CuAu₃, CuAu₃ at 2.3 Å"], "other_endings": [], "bonding": "shortest distance across 3.05 Å (Au–Bi, the film's atom first); contacts within 1.17 times their covalent radii and 0.7 Å of both atoms' shortest: Au–Bi 7.1 per nm² at 3.05–3.23 Å, Cu–Bi 3.5 per nm² at 3.12–3.19 Å", "structure": {"cell_A": [[0.0, 5.681, 0.0], [-9.96, 0.0, 0.0], [0.0, 0.0, 48.0]], "symbols": "Bi O O O O Nb Nb O O O O Bi Bi O O O O Nb Nb O O O O Bi Bi O O O O Nb Nb O O O O Bi Bi O O O O Nb Nb O O O O Bi Bi O O O O Nb Nb O O O O Bi Bi O O O O Nb Nb O O O O Bi Bi O O O O Nb Nb O O O O Bi Bi O O O O Nb Nb O O O O Bi Cu Au Au Au Cu Au Au Au Cu Au Au Au Cu Au Au Au Cu Au Au Au Cu Au Au Au Cu Au Au Au Cu Au Au Au Cu Au Au Au Cu Au Au Au", "substrate_atoms": 96, "positions_from_the_learned_potential_A": [[-1.4, 4.16, 7.09], [-4.69, 5.04, 7.81], [-0.61, 2.34, 7.67], [-2.52, 0.7, 8.87], [-2.39, 3.71, 8.89], [-1.27, 1.89, 9.44], [-3.86, 4.85, 9.55], [-5.0, 0.7, 10.22], [-9.89, 3.49, 10.19], [-2.94, 5.19, 11.31], [-2.09, 2.36, 11.21], [-1.37, 4.26, 12.4], [-3.61, 1.42, 12.4], [-2.07, 0.47, 13.56], [-2.91, 3.31, 13.56], [-0.02, 4.88, 14.65], [-4.96, 2.04, 14.65], [-3.73, 3.7, 15.32], [-1.24, 0.86, 15.32], [-2.47, 4.88, 15.99], [-2.51, 2.04, 15.99], [-0.42, 0.47, 17.09], [-4.56, 3.31, 17.09], [-1.12, 4.26, 18.24], [-3.86, 1.42, 18.24], [-4.56, 5.21, 19.39], [-0.42, 2.37, 19.39], [-2.51, 0.8, 20.49], [-2.47, 3.64, 20.49], [-1.24, 1.98, 21.16], [-3.73, 4.82, 21.16], [-4.96, 0.8, 21.83], [-0.02, 3.64, 21.83], [-2.91, 5.21, 22.92], [-2.07, 2.37, 22.92], [-1.37, 4.26, 24.08], [-3.61, 1.42, 24.08], [-2.03, 0.48, 25.17], [-2.92, 3.35, 25.27], [-0.21, 4.67, 26.36], [-4.82, 1.89, 26.31], [-3.74, 3.65, 27.1], [-1.1, 0.72, 26.93], [-2.74, 5.1, 27.69], [-2.39, 2.03, 27.55], [-0.39, 0.44, 28.71], [-4.33, 3.06, 28.81], [-3.46, 1.12, 29.24], [-6.38, 4.16, 7.09], [-9.67, 5.04, 7.81], [-5.59, 2.34, 7.67], [-7.5, 0.7, 8.87], [-7.37, 3.71, 8.89], [-6.25, 1.89, 9.44], [-8.84, 4.85, 9.55], [-0.02, 0.7, 10.22], [-4.91, 3.49, 10.19], [-7.92, 5.19, 11.31], [-7.07, 2.36, 11.21], [-6.35, 4.26, 12.4], [-8.59, 1.42, 12.4], [-7.05, 0.47, 13.56], [-7.89, 3.31, 13.56], [-5.0, 4.88, 14.65], [-9.93, 2.04, 14.65], [-8.71, 3.7, 15.32], [-6.22, 0.86, 15.32], [-7.44, 4.88, 15.99], [-7.49, 2.04, 15.99], [-5.4, 0.47, 17.09], [-9.54, 3.31, 17.09], [-6.1, 4.26, 18.24], [-8.84, 1.42, 18.24], [-9.54, 5.21, 19.39], [-5.4, 2.37, 19.39], [-7.49, 0.8, 20.49], [-7.44, 3.64, 20.49], [-6.22, 1.98, 21.16], [-8.71, 4.82, 21.16], [-9.93, 0.8, 21.83], [-5.0, 3.64, 21.83], [-7.89, 5.21, 22.92], [-7.05, 2.37, 22.92], [-6.35, 4.26, 24.08], [-8.59, 1.42, 24.08], [-7.02, 0.48, 25.18], [-7.9, 3.35, 25.26], [-5.21, 4.66, 26.38], [-9.8, 1.9, 26.32], [-8.71, 3.67, 27.09], [-6.09, 0.72, 26.94], [-7.73, 5.14, 27.71], [-7.36, 2.07, 27.55], [-5.37, 0.43, 28.71], [-9.34, 3.11, 28.79], [-8.46, 1.18, 29.25], [-6.17, 5.33, 40.73], [-3.66, 3.93, 40.9], [-6.19, 2.49, 40.9], [-3.66, 1.06, 40.91], [-2.83, 5.33, 38.59], [-5.32, 1.08, 38.57], [-2.85, 2.5, 38.56], [-5.32, 3.9, 38.56], [-4.49, 2.49, 36.29], [-6.98, 3.91, 36.29], [-4.49, 5.33, 36.29], [-6.98, 1.07, 36.29], [-6.12, 5.33, 34.01], [-3.68, 3.94, 34.03], [-6.11, 2.51, 34.04], [-3.61, 1.11, 34.02], [-2.78, 5.34, 31.85], [-5.34, 1.04, 31.77], [-7.71, 5.22, 31.72], [-5.26, 3.91, 31.62], [-1.19, 2.49, 40.73], [-8.64, 1.09, 40.9], [-1.21, 5.33, 40.9], [-8.64, 3.9, 40.91], [-7.81, 2.49, 38.59], [-0.34, 3.92, 38.57], [-7.83, 5.34, 38.56], [-0.34, 1.06, 38.56], [-9.47, 5.33, 36.29], [-2.0, 1.07, 36.29], [-9.47, 2.49, 36.29], [-2.0, 3.91, 36.29], [-1.13, 2.49, 34.01], [-8.6, 1.05, 34.01], [-1.14, 5.3, 34.02], [-8.65, 3.9, 34.04], [-7.73, 2.52, 31.88], [-0.26, 3.91, 31.61], [-2.71, 2.64, 31.74], [-0.37, 1.11, 31.76]], "relaxed_positions_A": [[-1.4, 4.16, 7.09], [-4.69, 5.04, 7.81], [-0.61, 2.34, 7.67], [-2.52, 0.7, 8.87], [-2.39, 3.71, 8.89], [-1.27, 1.89, 9.44], [-3.86, 4.85, 9.55], [-5.0, 0.7, 10.22], [-9.89, 3.49, 10.19], [-2.94, 5.19, 11.31], [-2.09, 2.36, 11.21], [-1.37, 4.26, 12.4], [-3.61, 1.42, 12.4], [-2.07, 0.47, 13.56], [-2.91, 3.31, 13.56], [-0.02, 4.88, 14.65], [-4.96, 2.04, 14.65], [-3.73, 3.7, 15.32], [-1.24, 0.86, 15.32], [-2.47, 4.88, 15.99], [-2.51, 2.04, 15.99], [-0.42, 0.47, 17.09], [-4.56, 3.31, 17.09], [-1.12, 4.26, 18.24], [-3.86, 1.42, 18.24], [-4.56, 5.21, 19.39], [-0.42, 2.37, 19.39], [-2.51, 0.8, 20.49], [-2.47, 3.64, 20.49], [-1.24, 1.98, 21.16], [-3.73, 4.82, 21.16], [-4.96, 0.8, 21.83], [-0.02, 3.64, 21.83], [-2.91, 5.21, 22.92], [-2.07, 2.37, 22.92], [-1.37, 4.26, 24.08], [-3.61, 1.42, 24.08], [-2.02, 0.49, 25.18], [-2.91, 3.35, 25.28], [-0.21, 4.67, 26.37], [-4.83, 1.91, 26.34], [-3.73, 3.65, 27.1], [-1.09, 0.71, 26.94], [-2.73, 5.12, 27.7], [-2.39, 2.05, 27.56], [-0.39, 0.45, 28.73], [-4.32, 3.08, 28.81], [-3.47, 1.14, 29.23], [-6.38, 4.16, 7.09], [-9.67, 5.04, 7.81], [-5.59, 2.34, 7.67], [-7.5, 0.7, 8.87], [-7.37, 3.71, 8.89], [-6.25, 1.89, 9.44], [-8.84, 4.85, 9.55], [-0.02, 0.7, 10.22], [-4.91, 3.49, 10.19], [-7.92, 5.19, 11.31], [-7.07, 2.36, 11.21], [-6.35, 4.26, 12.4], [-8.59, 1.42, 12.4], [-7.05, 0.47, 13.56], [-7.89, 3.31, 13.56], [-5.0, 4.88, 14.65], [-9.93, 2.04, 14.65], [-8.71, 3.7, 15.32], [-6.22, 0.86, 15.32], [-7.44, 4.88, 15.99], [-7.49, 2.04, 15.99], [-5.4, 0.47, 17.09], [-9.54, 3.31, 17.09], [-6.1, 4.26, 18.24], [-8.84, 1.42, 18.24], [-9.54, 5.21, 19.39], [-5.4, 2.37, 19.39], [-7.49, 0.8, 20.49], [-7.44, 3.64, 20.49], [-6.22, 1.98, 21.16], [-8.71, 4.82, 21.16], [-9.93, 0.8, 21.83], [-5.0, 3.64, 21.83], [-7.89, 5.21, 22.92], [-7.05, 2.37, 22.92], [-6.35, 4.26, 24.08], [-8.59, 1.42, 24.08], [-7.01, 0.49, 25.18], [-7.89, 3.35, 25.28], [-5.2, 4.67, 26.38], [-9.81, 1.91, 26.34], [-8.7, 3.67, 27.1], [-6.08, 0.71, 26.94], [-7.73, 5.15, 27.71], [-7.36, 2.07, 27.56], [-5.38, 0.45, 28.72], [-9.31, 3.11, 28.8], [-8.46, 1.17, 29.24], [-6.19, 5.31, 40.8], [-3.68, 3.91, 40.97], [-6.21, 2.47, 40.97], [-3.68, 1.03, 40.97], [-2.85, 5.31, 38.66], [-5.34, 1.05, 38.63], [-2.87, 2.47, 38.63], [-5.34, 3.88, 38.63], [-4.51, 2.47, 36.36], [-7.0, 3.89, 36.36], [-4.51, 5.31, 36.36], [-7.0, 1.05, 36.36], [-6.14, 5.3, 34.07], [-3.69, 3.91, 34.1], [-6.12, 2.48, 34.1], [-3.64, 1.08, 34.09], [-2.82, 5.31, 31.97], [-5.38, 1.0, 31.83], [-7.75, 5.22, 31.8], [-5.29, 3.88, 31.71], [-1.21, 2.47, 40.8], [-8.66, 1.07, 40.97], [-1.23, 5.31, 40.97], [-8.66, 3.87, 40.97], [-7.83, 2.47, 38.66], [-0.36, 3.89, 38.63], [-7.85, 5.31, 38.63], [-0.36, 1.04, 38.63], [-9.49, 5.31, 36.36], [-2.02, 1.05, 36.36], [-9.49, 2.47, 36.36], [-2.02, 3.89, 36.36], [-1.14, 2.46, 34.07], [-8.63, 1.03, 34.08], [-1.15, 5.28, 34.09], [-8.66, 3.88, 34.1], [-7.76, 2.49, 31.98], [-0.27, 3.84, 31.7], [-2.75, 2.58, 31.83], [-0.42, 1.04, 31.82]], "largest_force_eV_per_A": 0.06}, "notes_on_the_results": {"known_limit": "Against measurements of liquid metals on crystals with a gap, this method's works of separation did worse than predicting no change. They are those of ideal, clean faces, and can be many times the measured ones, above all on diamond, SiC and nitrides. BiNbO₄'s gap here, which adds spin–orbit shifts from r²SCAN in VASP to HSE06's edges at a set of k-points, is probably wider than HSE06's own. ", "warnings": ["BiNbO₄'s bare levels, and so the dipole, are those of its partly filled plane, and may be far from a real surface's. So may the line-up, where the crystals hardly bond."]}, "run_times": ["structure search with the learned potential PET-MAD and D3 (136 atoms): 434 s on 16 vCPUs (AMD EPYC).", "r²SCAN+rVV10 potentials and edges of a bulk crystal in our DFT code (24 atoms): 6 s on 16 vCPUs (AMD EPYC).", "HSE06 band edges of a bulk crystal in our DFT code (24 atoms): 8 s on 60 vCPUs (AMD EPYC).", "r²SCAN+rVV10 relaxation of a slab in our DFT code, 3 runs (40 to 136 atoms): 59 to 713 s each on 16 vCPUs (AMD EPYC).", "r²SCAN+rVV10 single point of a slab in our DFT code, 3 runs (40 to 136 atoms): 33 to 582 s each on 16 vCPUs (AMD EPYC)."]}